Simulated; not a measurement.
{"material": "amorphous Si₆₀Sr₄₀ oxynitride with 37% N", "family": "silicate, aluminate and oxynitride glasses", "design": {"Al": 0, "Mg": 0, "Sr": 40, "La": 0, "Y": 0, "Sc": 0, "Ta": 0, "Ti": 0, "nitrogen": 37}, "nominal_atomic_percent": {"Si": 25.53, "Sr": 17.02, "O": 36.19, "N": 21.26}, "method": "One small cell of this glass, which a learned potential quenched from the melt. r²SCAN in the DFT code relaxed the atoms without spin, in a cell whose volume the potential had set, and HSE06 was run on the result. A gap lies between a cell's highest filled and lowest empty levels at Γ, so tail and defect states count. The formation energy is from the elements' crystals and O₂ and N₂ molecules, with no correction. The quench is many orders of magnitude faster than any real melt's, and the glass has no hydrogen or pores, so a deposited film may be denser or lighter. This composition may crystallise, unmix or lose nitrogen when it is really melted.", "check_against_measurements": "None of these values has been checked against measurements.", "atoms_in_the_cell": {"N": 16, "O": 29, "Si": 20, "Sr": 13}, "shows_crystalline_order": false, "formation_energy_ev_per_atom": -2.426, "r2scan_gap_ev": 3.103, "hse06_gap_ev": 3.946, "relaxation": {"converged": true, "steps": 7, "energy_change_ev": -0.101, "largest_force_left_ev_per_angstrom": 0.027}, "structure_from_the_learned_potential": {"cubic_cell_side_angstrom": 10.411, "positions_angstrom": {"N": [[7.633, 6.156, 5.783], [0.333, 9.793, 8.364], [10.262, 6.701, 0.883], [7.37, 4.246, 3.599], [3.139, 3.582, 7.041], [5.531, 4.286, 5.727], [2.563, 1.267, 5.227], [9.93, 9.317, 1.994], [9.68, 4.031, 7.291], [0.356, 1.066, 3.613], [0.682, 7.238, 3.6], [0.658, 9.457, 5.46], [7.567, 2.327, 6.414], [5.821, 1.908, 4.113], [10.388, 1.421, 6.488], [6.172, 8.89, 2.43]], "O": [[1.484, 7.518, 7.039], [7.124, 7.206, 8.26], [4.899, 9.066, 10.274], [8.263, 1.69, 3.111], [8.699, 3.696, 9.764], [2.069, 4.979, 1.388], [6.461, 6.515, 1.04], [2.078, 9.517, 3.115], [2.426, 6.954, 10.193], [4.883, 1.591, 6.571], [5.168, 0.658, 1.462], [4.043, 3.027, 1.3], [3.055, 4.856, 4.543], [2.404, 1.161, 7.953], [6.696, 2.741, 1.453], [3.005, 8.075, 5.012], [5.301, 2.093, 9.579], [3.828, 6.185, 6.746], [9.358, 7.823, 7.006], [3.851, 8.652, 7.622], [8.385, 7.247, 2.792], [0.314, 2.201, 9.09], [5.895, 6.475, 3.683], [7.287, 10.06, 0.038], [7.073, 8.961, 6.191], [1.411, 0.694, 1.041], [0.779, 4.808, 9.527], [10.121, 3.223, 2.089], [9.758, 3.257, 4.779]], "Si": [[3.099, 7.645, 6.644], [6.716, 7.298, 2.446], [3.823, 4.673, 5.969], [3.214, 1.964, 6.622], [0.817, 10.347, 2.318], [1.514, 8.486, 4.31], [6.028, 2.535, 5.673], [9.723, 2.403, 3.387], [9.223, 2.716, 6.308], [6.888, 2.724, 3.137], [0.963, 0.769, 5.213], [7.66, 7.547, 6.729], [10.058, 3.776, 8.887], [10.027, 7.628, 2.292], [0.33, 8.741, 7.022], [5.952, 9.692, 0.941], [5.279, 2.164, 0.771], [6.644, 5.295, 4.701], [0.706, 1.003, 7.983], [1.264, 5.927, 0.341]], "Sr": [[3.429, 6.412, 2.782], [4.886, 6.92, 9.373], [2.331, 3.074, 2.927], [2.488, 9.412, 9.875], [4.442, 10.31, 3.955], [5.901, 10.344, 8.121], [8.201, 9.763, 4.079], [8.993, 1.437, 0.484], [8.901, 8.271, 9.773], [8.42, 4.925, 1.397], [10.13, 5.693, 5.446], [2.807, 3.223, 9.593], [7.171, 4.49, 7.87]]}}, "structure_relaxed_by_dft": {"cubic_cell_side_angstrom": 10.411, "positions_angstrom": {"N": [[7.679, 6.133, 5.769], [0.339, 9.799, 8.369], [10.256, 6.711, 0.866], [7.376, 4.247, 3.572], [3.136, 3.594, 7.059], [5.534, 4.285, 5.699], [2.558, 1.31, 5.208], [9.965, 9.335, 1.955], [9.632, 4.003, 7.314], [0.342, 1.068, 3.619], [0.672, 7.23, 3.6], [0.666, 9.458, 5.475], [7.546, 2.328, 6.398], [5.807, 1.903, 4.088], [10.393, 1.435, 6.487], [6.165, 8.909, 2.437]], "O": [[1.485, 7.52, 7.058], [7.133, 7.17, 8.256], [4.891, 9.058, 10.264], [8.259, 1.688, 3.103], [8.701, 3.696, 9.794], [2.048, 4.985, 1.401], [6.496, 6.553, 1.01], [2.074, 9.516, 3.132], [2.43, 6.929, 10.164], [4.87, 1.601, 6.552], [5.109, 0.66, 1.434], [4.054, 3.064, 1.266], [3.038, 4.851, 4.562], [2.4, 1.173, 7.938], [6.698, 2.707, 1.441], [2.983, 8.046, 5.015], [5.325, 2.102, 9.566], [3.835, 6.192, 6.758], [9.378, 7.804, 7.049], [3.856, 8.657, 7.617], [8.389, 7.288, 2.765], [0.293, 2.178, 9.096], [5.929, 6.488, 3.677], [7.261, 10.08, 0.044], [7.126, 8.945, 6.203], [1.501, 0.741, 1.097], [0.767, 4.792, 9.528], [10.134, 3.216, 2.104], [9.731, 3.258, 4.784]], "Si": [[3.096, 7.64, 6.652], [6.719, 7.315, 2.43], [3.83, 4.676, 5.978], [3.208, 1.985, 6.613], [0.837, 10.367, 2.322], [1.501, 8.478, 4.316], [6.015, 2.53, 5.648], [9.708, 2.408, 3.395], [9.199, 2.707, 6.304], [6.885, 2.726, 3.122], [0.964, 0.777, 5.211], [7.676, 7.516, 6.73], [10.046, 3.764, 8.899], [10.032, 7.643, 2.282], [0.328, 8.742, 7.03], [5.924, 9.704, 0.944], [5.272, 2.167, 0.759], [6.671, 5.296, 4.682], [0.706, 1.007, 7.974], [1.263, 5.922, 0.336]], "Sr": [[3.424, 6.38, 2.825], [4.904, 6.918, 9.372], [2.319, 3.04, 2.901], [2.474, 9.383, 9.867], [4.425, 10.32, 3.956], [5.893, 10.367, 8.107], [8.202, 9.768, 4.097], [8.936, 1.447, 0.508], [8.854, 8.262, 9.781], [8.454, 4.942, 1.418], [10.235, 5.669, 5.539], [2.791, 3.19, 9.604], [7.178, 4.462, 7.861]]}}, "run_times": ["a learned potential's quench at 7 K/ps in LAMMPS, 4 melts to a run, 4 runs (397 to 404 atoms): 2,644 to 3,862 s each on 4 vCPUs (AMD EPYC, Intel Xeon).", "a learned potential's quench of 6 small cells in LAMMPS (82 atoms): 205 s on 4 vCPUs (AMD EPYC).", "r²SCAN relaxation, 6 runs (78 to 82 atoms): 17 to 93 s each on 16 vCPUs (AMD EPYC, Intel Xeon).", "r²SCAN single point, 6 runs (78 to 82 atoms): 7 to 28 s each on 16 vCPUs (AMD EPYC, Intel Xeon).", "HSE06 single point, 6 runs (78 to 82 atoms): 12 to 22 s each on 16 vCPUs (AMD EPYC, Intel Xeon)."]}